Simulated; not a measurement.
{"material": "R-3m Sr₃P₂O₈(0001) on Pnma BeAl₂O₄(100)", "family": "junctions of semiconductors and insulators", "design": {"substrate": "BeAl2O4", "film": "Sr3P2O8", "fit": 1}, "method": "One abrupt interface between two stoichiometric slabs in vacuum, at 0 K, with the film strained to the substrate. Indices are on the axes of each space group's standard setting. Each crystal was relaxed beforehand in r²SCAN+rVV10 in VASP. The learned potential PET-MAD ranked its faces and endings, and with D3 chose the arrangement, and but for magnetic metals and some other magnets set the film's thinning and inner displacements and each slab's far face, which DFT holds as they are. r²SCAN+rVV10 in our DFT code (PAW, 480 eV, dipole correction) relaxed up to 6 Å on each side of the interface, and the same atoms of each slab alone, for up to three pairs of endings. The values are those of the pair with the highest work of separation less the cost of its two cuts, which is the potential's less what the bare slabs gain in DFT. Band edges are those of the unstrained bulk crystals in HSE06, plus any spin–orbit shift from r²SCAN in VASP, lined up by the atoms' potentials in each slab's middle, and followed to the interface along any field there.", "check_against_measurements": {"summary": "The valence offsets were compared with published measurements on 103 pairs, whatever face was measured, and the conduction offsets on 40, many of them derived from measured gaps. They were 0.91 and 0.93 eV off (root mean square). Half of the valence offsets were within 0.38 eV, but 19 missed by over 1 eV, and the worst by 3.9 eV. Sorted afterwards, those with a face that is said to be made neutral by a partly filled plane, or with a warning of a field, did no better than predicting no change, and those with a gap of over 6 eV were about 1.2 eV off. The work and the dipole are unchecked. About a fifth of the library was added after this comparison: most of its magnets, ordered alloys and semimetals, every crystal of over 24 atoms, and those with Pr, Nd or a noble gas.", "properties": {"valence offset": {"bar": "missed, with a mean error in a change of 0.92 eV, against a bar of 0.35 and 1.76 for predicting no change", "least_change_taken_as_resolved": "0.95 eV"}, "conduction offset": {"bar": "missed, with a mean error in a change of 0.70 eV, against a bar of 0.35 and 1.42 for predicting no change", "least_change_taken_as_resolved": "0.95 eV"}}}, "known_limit": "Our DFT code often warns that a k-mesh, which is shifted off Γ, lacks the crystal's symmetry. For 107 bulk crystals with that warning, the HSE06 gaps were within 0.1 eV of VASP's. Its effect on the slabs is untested.", "warnings": ["Only those faces of BeAl₂O₄ that have small cells were tried, so it may have one of lower energy.", "Nothing tests how far the two crystals would react in time, or whether this interface could be grown. Other faces, endings or oxygen contents can give very different values."], "substrate": {"formula": "BeAl2O4", "space_group": "Pnma", "lattice_lengths_A": [9.377, 5.46, 4.415], "face": "(100)", "cells_in_the_ending": 1, "outer_planes_before_relaxing": "Al, O₂ at 0.6 Å, BeO₂ at 1.4 Å, Al₂ at 2.1 Å", "on_the_relaxed_bare_face": "each element's outermost atom lies at a depth of 0.0 Å for O, 0.0 Å for Al and 0.6 Å for Be", "hse06_gap_eV": 8.41, "r2scan_rvv10_gap_without_spin_orbit_coupling_eV": 7.38, "spin_orbit_coupling_included": false, "bare_ionisation_energy_eV": 7.45, "bare_electron_affinity_eV": -0.95}, "film": {"formula": "Sr3P2O8", "space_group": "R-3m", "lattice_lengths_A": [5.363, 5.363, 19.742], "face": "(0001)", "cells_in_the_ending": 1, "outer_planes_before_relaxing": "Sr, O₃ at 0.5 Å, P at 1.1 Å, SrO₂ at 2.5 Å", "on_the_relaxed_bare_face": "each element's outermost atom lies at a depth of 0.0 Å for Sr, 0.3 Å for O and 0.9 Å for P", "note": "The lattice lengths are the unstrained crystal's, and the bare levels the strained film's.", "hse06_gap_eV": 7.53, "r2scan_rvv10_gap_without_spin_orbit_coupling_eV": 6.48, "spin_orbit_coupling_included": true, "bare_ionisation_energy_eV": 5.32, "bare_electron_affinity_eV": -2.21}, "fit": "2 cells of Sr₃P₂O₈(0001) on 2 of BeAl₂O₄(100), with [1-210] along [010], in 48.2 Å² and 190 atoms; the film is strained by +1.8% and −5.0% in the plane and +1.3% along its normal", "values": {"valence_offset_eV": -0.04, "conduction_offset_eV": -0.92, "work_of_separation_J_per_m2": 2.15, "shortest_distance_across_A": 1.8, "interface_dipole_eV": -2.17, "alignment": "between types I and II, as the two valence edges are nearly level"}, "standard_errors": {}, "definitions": {"valence_offset_eV": "The film's valence edge less the substrate's.", "conduction_offset_eV": "The film's conduction edge less the substrate's.", "work_of_separation_J_per_m2": "The energy to part the interface into two relaxed slabs, with the film still strained.", "shortest_distance_across_A": "The shortest distance between an atom of the substrate and one of the film.", "interface_dipole_eV": "How far joining raises the film's levels against the substrate's, from where a common vacuum level puts them."}, "search": ["the learned potential PET-MAD, with D3's dispersion, relaxed 32 placings, and has a work of separation of 2.16 J/m² for this one", "BeAl₂O₄ ends, before relaxing and in one cell of its face, in Al, O₂ at 0.6 Å, BeO₂ at 1.4 Å, Al₂ at 2.1 Å", "Sr₃P₂O₈ ends, before relaxing and in one cell of its face, in Sr, O₃ at 0.5 Å, P at 1.1 Å, SrO₂ at 2.5 Å"], "other_endings": [], "bonding": "shortest distance across 1.80 Å (O–Al, the film's atom first); contacts within 1.17 times their covalent radii and 0.7 Å of both atoms' shortest: O–Al 4.1 per nm² at 1.80 Å, Sr–O 12.4 per nm² at 2.37–2.86 Å", "structure": {"cell_A": [[0.0, 5.46, 0.0], [-8.829, 0.0, 0.0], [0.0, 0.0, 50.4]], "symbols": "Al O O Be O O Al Al O O Be O O Al Al O O Be O O Al Al O O Be O O Al Al O O Be O O Al Al O O Be O O Al Al O O Be O O Al Al O O Be O O Al Al O O Be O O Al Al O O Be O O Al Al O O Be O O Al Al O O Be O O Al Al O O Be O O Al Al O O Be O O Al Al O O Be O O Al Al O O Be O O Al Sr O O O P O Sr O P O O O Sr Sr O O O P O Sr O P O O O Sr Sr O O O P O Sr O P O O O Sr Sr O O O P O Sr O P O O O Sr Sr O O O P O Sr O P O O O Sr Sr O O O P O Sr O P O O O Sr", "substrate_atoms": 112, "positions_from_the_learned_potential_A": [[-1.92, 4.1, 6.54], [-1.11, 0.08, 6.52], [-1.11, 2.65, 6.52], [-1.86, 1.37, 7.09], [-3.36, 1.36, 7.36], [-3.35, 4.09, 7.46], [-4.37, 0.07, 8.07], [-4.37, 2.66, 8.07], [-1.1, 1.36, 8.73], [-0.96, 4.09, 8.88], [-2.5, 4.09, 9.1], [-3.28, 5.36, 9.66], [-3.28, 2.83, 9.66], [-2.22, 1.36, 10.21], [-0.03, 4.09, 10.65], [-1.07, 0.08, 11.24], [-1.07, 2.65, 11.24], [-0.29, 1.37, 11.91], [-3.15, 1.37, 11.93], [-3.35, 4.1, 12.15], [-2.21, 0.0, 12.78], [-2.21, 2.73, 12.78], [-1.07, 1.37, 13.41], [-1.27, 4.1, 13.62], [-4.12, 4.1, 13.65], [-3.34, 5.38, 14.31], [-3.34, 2.81, 14.31], [-4.39, 1.37, 14.91], [-2.18, 4.1, 15.33], [-1.13, 0.08, 15.93], [-1.13, 2.65, 15.93], [-1.92, 1.37, 16.59], [-3.47, 1.37, 16.62], [-3.27, 4.1, 16.84], [-4.41, 0.0, 17.47], [-4.41, 2.73, 17.47], [-1.14, 1.37, 18.09], [-0.94, 4.1, 18.31], [-2.5, 4.1, 18.34], [-3.28, 5.38, 19.0], [-3.28, 2.81, 19.0], [-2.23, 1.37, 19.61], [-0.02, 4.1, 20.03], [-1.07, 0.1, 20.61], [-1.07, 2.65, 20.63], [-0.29, 1.37, 21.23], [-3.15, 1.38, 21.31], [-3.33, 4.11, 21.51], [-2.2, 5.44, 22.13], [-2.19, 2.78, 22.2], [-1.13, 1.36, 22.81], [-1.23, 4.13, 22.97], [-4.11, 4.12, 23.03], [-3.4, 0.01, 23.6], [-3.37, 2.86, 23.67], [-4.26, 1.44, 24.01], [-6.34, 4.1, 6.54], [-5.52, 0.08, 6.52], [-5.52, 2.65, 6.52], [-6.28, 1.37, 7.09], [-7.78, 1.36, 7.36], [-7.76, 4.09, 7.46], [-8.79, 0.07, 8.07], [-8.78, 2.66, 8.07], [-5.51, 1.36, 8.73], [-5.37, 4.09, 8.88], [-6.91, 4.09, 9.1], [-7.7, 5.36, 9.66], [-7.7, 2.83, 9.66], [-6.63, 1.36, 10.21], [-4.44, 4.09, 10.65], [-5.49, 0.08, 11.24], [-5.49, 2.65, 11.24], [-4.71, 1.37, 11.91], [-7.56, 1.37, 11.93], [-7.76, 4.1, 12.15], [-6.62, 0.0, 12.78], [-6.62, 2.73, 12.78], [-5.48, 1.37, 13.41], [-5.68, 4.1, 13.62], [-8.54, 4.1, 13.65], [-7.75, 5.38, 14.31], [-7.75, 2.81, 14.31], [-8.81, 1.37, 14.91], [-6.6, 4.1, 15.33], [-5.55, 0.08, 15.93], [-5.55, 2.65, 15.93], [-6.33, 1.37, 16.59], [-7.89, 1.37, 16.62], [-7.69, 4.1, 16.84], [0.0, 0.0, 17.47], [0.0, 2.73, 17.47], [-5.56, 1.37, 18.09], [-5.36, 4.1, 18.31], [-6.91, 4.1, 18.34], [-7.7, 5.38, 19.0], [-7.7, 2.81, 19.0], [-6.65, 1.36, 19.61], [-4.43, 4.1, 20.02], [-5.48, 0.08, 20.63], [-5.48, 2.63, 20.61], [-4.7, 1.36, 21.23], [-7.56, 1.35, 21.31], [-7.75, 4.09, 21.51], [-6.61, 5.41, 22.2], [-6.61, 2.75, 22.13], [-5.54, 1.37, 22.81], [-5.64, 4.07, 22.97], [-8.52, 4.07, 23.03], [-7.78, 5.33, 23.67], [-7.81, 2.72, 23.6], [-8.68, 1.29, 24.01], [-3.81, 2.74, 43.88], [-5.96, 1.26, 43.45], [-5.96, 4.21, 43.47], [-3.81, 0.01, 43.59], [-5.21, 0.0, 42.96], [-3.82, 2.73, 41.54], [-6.73, 2.74, 41.54], [-5.11, 5.45, 41.42], [-3.77, 2.73, 40.01], [-7.45, 4.2, 39.51], [-7.45, 1.27, 39.51], [-5.19, 2.73, 39.45], [-5.2, 0.01, 38.97], [-6.67, 2.74, 37.37], [-4.43, 4.0, 36.82], [-4.43, 1.47, 36.82], [-6.7, 0.02, 36.88], [-8.12, 0.0, 36.3], [-6.74, 2.74, 34.9], [-5.19, 0.01, 34.84], [-8.07, 0.0, 34.78], [-6.69, 2.74, 33.37], [-5.96, 1.47, 32.86], [-5.95, 4.0, 32.86], [-8.11, 2.72, 32.79], [-8.14, 0.01, 32.31], [-5.19, 0.01, 30.7], [-7.4, 3.98, 30.23], [-7.3, 1.46, 30.0], [-5.22, 2.79, 30.29], [-6.61, 2.79, 29.64], [-4.9, 0.64, 28.16], [-3.82, 2.91, 28.21], [-6.45, 3.08, 28.14], [-5.2, 0.36, 26.7], [-4.48, 4.54, 26.26], [-4.72, 1.52, 25.74], [-6.69, 0.25, 26.42], [-6.56, 3.46, 25.48], [-8.22, 0.01, 43.88], [-1.55, 3.99, 43.45], [-1.54, 1.48, 43.47], [-8.23, 2.74, 43.59], [-0.79, 2.73, 42.96], [-8.23, 5.46, 41.54], [-2.31, 0.01, 41.54], [-0.69, 2.72, 41.42], [-8.18, 0.0, 40.01], [-3.03, 1.47, 39.51], [-3.03, 4.0, 39.51], [-0.78, 0.0, 39.45], [-0.78, 2.74, 38.97], [-2.25, 0.01, 37.37], [-0.02, 1.27, 36.82], [-0.02, 4.2, 36.82], [-2.28, 2.75, 36.88], [-3.7, 2.73, 36.3], [-2.32, 0.01, 34.9], [-0.78, 2.74, 34.84], [-3.66, 2.73, 34.78], [-2.27, 0.01, 33.37], [-1.54, 4.2, 32.86], [-1.54, 1.27, 32.86], [-3.69, 5.45, 32.79], [-3.72, 2.74, 32.31], [-0.78, 2.74, 30.7], [-2.88, 1.28, 30.0], [-2.99, 4.22, 30.23], [-0.8, 5.4, 30.29], [-2.19, 5.41, 29.63], [-0.48, 2.1, 28.16], [-8.24, 5.29, 28.21], [-2.04, 5.12, 28.13], [-0.79, 2.38, 26.7], [-0.31, 1.21, 25.74], [-0.06, 3.66, 26.25], [-2.27, 2.48, 26.43], [-2.15, 4.74, 25.49]], "relaxed_positions_A": [[-1.92, 4.1, 6.54], [-1.11, 0.08, 6.52], [-1.11, 2.65, 6.52], [-1.86, 1.37, 7.09], [-3.36, 1.36, 7.36], [-3.35, 4.09, 7.46], [-4.37, 0.07, 8.07], [-4.37, 2.66, 8.07], [-1.1, 1.36, 8.73], [-0.96, 4.09, 8.88], [-2.5, 4.09, 9.1], [-3.28, 5.36, 9.66], [-3.28, 2.83, 9.66], [-2.22, 1.36, 10.21], [-0.03, 4.09, 10.65], [-1.07, 0.08, 11.24], [-1.07, 2.65, 11.24], [-0.29, 1.37, 11.91], [-3.15, 1.37, 11.93], [-3.35, 4.1, 12.15], [-2.21, 0.0, 12.78], [-2.21, 2.73, 12.78], [-1.07, 1.37, 13.41], [-1.27, 4.1, 13.62], [-4.12, 4.1, 13.65], [-3.34, 5.38, 14.31], [-3.34, 2.81, 14.31], [-4.39, 1.37, 14.91], [-2.18, 4.1, 15.33], [-1.13, 0.08, 15.93], [-1.13, 2.65, 15.93], [-1.92, 1.37, 16.59], [-3.47, 1.37, 16.62], [-3.27, 4.1, 16.84], [-4.41, 0.0, 17.47], [-4.41, 2.73, 17.47], [-1.14, 1.37, 18.09], [-0.94, 4.1, 18.31], [-2.5, 4.1, 18.34], [-3.28, 5.38, 19.0], [-3.28, 2.81, 19.0], [-2.23, 1.37, 19.6], [-0.02, 4.1, 20.03], [-1.07, 0.1, 20.61], [-1.07, 2.65, 20.64], [-0.29, 1.37, 21.23], [-3.15, 1.38, 21.31], [-3.33, 4.11, 21.52], [-2.2, 5.44, 22.14], [-2.19, 2.78, 22.2], [-1.13, 1.36, 22.83], [-1.23, 4.13, 22.98], [-4.11, 4.12, 23.03], [-3.4, 0.02, 23.61], [-3.36, 2.86, 23.68], [-4.26, 1.45, 24.03], [-6.34, 4.1, 6.54], [-5.52, 0.08, 6.52], [-5.52, 2.65, 6.52], [-6.28, 1.37, 7.09], [-7.78, 1.36, 7.36], [-7.76, 4.09, 7.46], [-8.79, 0.07, 8.07], [-8.78, 2.66, 8.07], [-5.51, 1.36, 8.73], [-5.37, 4.09, 8.88], [-6.91, 4.09, 9.1], [-7.7, 5.36, 9.66], [-7.7, 2.83, 9.66], [-6.63, 1.36, 10.21], [-4.44, 4.09, 10.65], [-5.49, 0.08, 11.24], [-5.49, 2.65, 11.24], [-4.71, 1.37, 11.91], [-7.56, 1.37, 11.93], [-7.76, 4.1, 12.15], [-6.62, 0.0, 12.78], [-6.62, 2.73, 12.78], [-5.48, 1.37, 13.41], [-5.68, 4.1, 13.62], [-8.54, 4.1, 13.65], [-7.75, 5.38, 14.31], [-7.75, 2.81, 14.31], [-8.81, 1.37, 14.91], [-6.6, 4.1, 15.33], [-5.55, 0.08, 15.93], [-5.55, 2.65, 15.93], [-6.33, 1.37, 16.59], [-7.89, 1.37, 16.62], [-7.69, 4.1, 16.84], [0.0, 0.0, 17.47], [0.0, 2.73, 17.47], [-5.56, 1.37, 18.09], [-5.36, 4.1, 18.31], [-6.91, 4.1, 18.34], [-7.7, 5.38, 19.0], [-7.7, 2.81, 19.0], [-6.65, 1.36, 19.6], [-4.43, 4.1, 20.03], [-5.48, 0.08, 20.64], [-5.48, 2.63, 20.61], [-4.7, 1.36, 21.23], [-7.56, 1.35, 21.31], [-7.75, 4.09, 21.52], [-6.61, 5.41, 22.2], [-6.61, 2.75, 22.14], [-5.55, 1.38, 22.83], [-5.64, 4.06, 22.98], [-8.52, 4.07, 23.03], [-7.78, 5.33, 23.68], [-7.82, 2.72, 23.61], [-8.68, 1.29, 24.03], [-3.81, 2.73, 43.87], [-5.97, 1.25, 43.44], [-5.96, 4.21, 43.46], [-3.82, 0.01, 43.59], [-5.21, -0.0, 42.96], [-3.82, 2.72, 41.53], [-6.73, 2.74, 41.53], [-5.11, 5.45, 41.42], [-3.77, 2.73, 40.0], [-7.45, 4.2, 39.5], [-7.45, 1.26, 39.51], [-5.2, 2.73, 39.44], [-5.2, 0.0, 38.97], [-6.67, 2.73, 37.37], [-4.44, 3.99, 36.81], [-4.44, 1.47, 36.81], [-6.7, 0.02, 36.87], [-8.12, 0.0, 36.3], [-6.74, 2.73, 34.89], [-5.2, 0.0, 34.83], [-8.08, -0.0, 34.77], [-6.69, 2.73, 33.36], [-5.96, 1.47, 32.85], [-5.96, 4.0, 32.86], [-8.11, 2.72, 32.79], [-8.14, 0.0, 32.3], [-5.2, 0.0, 30.7], [-7.41, 3.98, 30.24], [-7.3, 1.46, 30.01], [-5.22, 2.79, 30.29], [-6.61, 2.79, 29.64], [-4.9, 0.63, 28.18], [-3.83, 2.91, 28.2], [-6.45, 3.08, 28.14], [-5.2, 0.35, 26.71], [-4.47, 4.54, 26.26], [-4.72, 1.53, 25.77], [-6.69, 0.24, 26.43], [-6.56, 3.46, 25.47], [-8.22, 0.0, 43.87], [-1.55, 3.98, 43.44], [-1.55, 1.48, 43.46], [-8.23, 2.74, 43.59], [-0.8, 2.73, 42.96], [-8.23, 5.45, 41.53], [-2.32, 0.01, 41.53], [-0.7, 2.72, 41.42], [-8.18, 0.0, 40.0], [-3.04, 1.47, 39.5], [-3.04, 3.99, 39.51], [-0.78, -0.0, 39.44], [-0.78, 2.73, 38.97], [-2.25, 0.0, 37.37], [-0.02, 1.26, 36.81], [-0.02, 4.2, 36.81], [-2.28, 2.75, 36.87], [-3.71, 2.73, 36.3], [-2.33, 0.0, 34.89], [-0.78, 2.73, 34.83], [-3.66, 2.73, 34.77], [-2.28, 0.0, 33.36], [-1.55, 4.2, 32.85], [-1.54, 1.27, 32.86], [-3.7, 5.45, 32.79], [-3.73, 2.73, 32.3], [-0.78, 2.73, 30.7], [-2.89, 1.27, 30.01], [-2.99, 4.21, 30.23], [-0.8, 5.41, 30.29], [-2.2, 5.41, 29.64], [-0.49, 2.11, 28.18], [-8.24, 5.28, 28.2], [-2.04, 5.12, 28.14], [-0.79, 2.38, 26.71], [-0.3, 1.2, 25.77], [-0.06, 3.66, 26.26], [-2.27, 2.49, 26.43], [-2.15, 4.73, 25.48]], "largest_force_eV_per_A": 0.052}, "run_times": ["structure search with the learned potential PET-MAD and D3 (190 atoms): 463 s on 16 vCPUs (AMD EPYC).", "r²SCAN+rVV10 potentials and edges of a bulk crystal in our DFT code, 2 runs (13 to 28 atoms): 4 to 6 s each on 16 vCPUs (AMD EPYC).", "HSE06 band edges of a bulk crystal in our DFT code, 2 runs (13 to 28 atoms): 11 s each on 16 vCPUs (AMD EPYC).", "r²SCAN+rVV10 relaxation of a slab in our DFT code, 3 runs (78 to 190 atoms): 88 to 320 s each on 16 vCPUs (AMD EPYC, Intel Xeon).", "r²SCAN+rVV10 single point of a slab in our DFT code, 3 runs (78 to 190 atoms): 85 to 220 s each on 16 vCPUs (Intel Xeon)."]}